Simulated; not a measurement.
{"formula": "YMn2B2", "space_group": "C2/c", "property": "magnetic ground state among collinear orders", "method": {"name": "r²SCAN", "program": "dft", "known_error": "On metals of V to Ni other than oxides and halides in our tests, it told rightly whether a magnet has a net moment or is an antiferromagnet in 82 of 96, made strong magnets' net moments 14% too large on average, and gave moments to 13 of 22 that have no magnetic order. Its competing phases and elements may have used any of our builds. Put on one zero, their energies agreed within 0.13 meV per atom in nine of ten, but about one magnetic run in fifty ended in another state."}, "notes": ["The moments are spins alone, and a site's is that within a sphere whose radius is about 0.4 of its atom's shortest bond.", "Moments that are too large can reverse the polarisation's sign, as they do in iron.", "In our tests r²SCAN made most magnetic metals' net moments too large, a few by over half. A weak moment can be several times too large, and even a large one may not be real."], "caution": "Some of these results are doubtful; see the notes after them.", "structure": {"cell": {"a": 8.523, "b": 5.352, "c": 7.164, "beta": 125.72}, "sites": [["Y", "4e", 0, 0.1023, 0.25], ["Mn", "8f", 0.1289, 0.4078, 0.7034], ["B", "8f", 0.1671, 0.32, 0.0175]], "relaxed_in": "r²SCAN", "starting_structure": "a guess, made by putting other elements into another crystal's structure, and relaxing or resizing it with learned potentials"}, "values": {"magnetic_order": "ferromagnetic", "kind_of_order_is_decided_in_this_method": true, "net_moment_μB_per_formula_unit": 5.15, "magnetisation_T": 0.91, "site_moments_μB": {"Y": -0.04, "Mn": 2.49, "B": -0.1}, "spin_polarisation_at_fermi_level_percent": -21, "list_of_orders": [{"order": "parallel spins", "energy_meV_per_magnetic_atom": 0}, {"order": "spins opposed in 1/4 of the Mn–Mn pairs at 2.61 Å, none at 2.64 Å and half at 3.20 Å", "energy_meV_per_magnetic_atom": 58}, {"order": "spins opposed in none of the Mn–Mn pairs at 2.61 Å, none at 2.64 Å and all at 3.20 Å", "energy_meV_per_magnetic_atom": 81}, {"order": "spins opposed in all of the Mn–Mn pairs at 2.61 Å, all at 2.64 Å and all at 3.20 Å", "energy_meV_per_magnetic_atom": 101}]}, "ground_state": {"method": "r²SCAN", "program": "dft", "energy_above_hull_meV_per_atom": 102}, "notes_on_the_results": {"notes": ["By their coarse meshes of k-points, the list's energies can be several meV off.", "The polarisation is averaged over about 0.1 eV, and is negative since it favours the minority spin.", "Another structure of this formula, one built by analogy with a form of YFe₂B₂, in space group I4/mmm, lies 24 meV per atom below the crystal.", "This is the lowest state found from 16 collinear starts. The list's distances and energies, per Mn, are from rougher runs with fewer k-points, on the structure relaxed from parallel spins. With the two compared states relaxed and with the full k-points, the best other state of this shape (spins opposed in none of the pairs at 2.61 Å, none at 2.64 Å and all at 3.20 Å) lies 61 meV per Mn higher. One opposed order ends in a cell of another shape, which differs from this one by a strain of up to 9%, and lies 21 meV per Mn above this state. That isn't a coupling of the spins. An order that turns over less often, as with two layers up and two down, or unevenly, as with one spin in four, lies closer to parallel spins, at +21 meV per Mn with the full k-points, but isn't counted as the best other state. The list leaves out further states, from +102 up.", "The best other state, which lay at +81 meV per Mn in the rougher runs, has relaxed into a structure that differs from the ground state's by a strain of up to 2.1% and shifts of up to 0.07 Å. A start with parallel spins that is relaxed from there reaches no clearly lower form."]}}